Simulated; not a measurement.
{"reaction": "TaF5 + H → TaF4 + HF", "what": "Abstraction in the gas: H takes F from Ta.", "about": "One reaction of two uncharged molecules in the gas. The first is a precursor for atomic layer or chemical vapour deposition, a fragment of one or the product of its earlier exchanges, and the other a co-reactant, etchant, by-product or radical that it may meet. Such reactions run where doses overlap, and are only analogues of those on a surface. The reaction was listed by rule, so the same pair may react faster in another way, and its molecules may never have been made. Each is taken as a monomer, though some, such as BH3 and many of Al's, dimerise. Formulas show which atoms are joined, and no multiple bonds.", "method": {"program": "PySCF 2.15.1, in Gaussian basis sets with density fitting. Elements beyond Kr have scalar-relativistic core potentials, and lighter ones no relativity.", "search": "The learned potential OrbMol-v2 searched each molecule's shapes, conformers and spins. It sought the path from random guesses with the bonds half made, and by drawing the free molecules together, and followed each saddle down on both sides. Isomers of one complex are taken to interconvert freely.", "structures": "The lowest few forms of each molecule and the lowest path's saddles were relaxed in ωB97X-D3(BJ), in def2-TZVP with def2-SVP on C and H. So were that path's intermediates, and the reactants' complex and the deepest one where the potential binds them by over 34 kJ/mol, in one whole spin. That functional also gave the harmonic vibrations (by finite differences), the dipoles, the Mayer bond orders and the Hirshfeld charges, whose free atoms are spherical, spin-restricted Hartree–Fock ones.", "energies": "Single points on those structures in def2-TZVPD, with no counterpoise correction. ωB97M-V is the main method, and each molecule has the spin that is lowest in it. Open shells are unrestricted, and so is a singlet saddle, pair's complex or molecule with a partly filled d shell, where ωB97X-D3(BJ) finds that lower. Those states were tested for stability only in that functional, from which the others start. The d⁰ molecules of Cr, Ru and Os were tested too, unless a doubt says otherwise, but are taken as open shells only where all four functionals prefer that by 8 kJ/mol or more, since exact exchange favours it. Other singlet molecules are restricted and untested. r²SCAN has no exact exchange, and usually puts barriers too low. Spin–orbit coupling is left out, but for the levels of free O, OH and halogen atoms, which are from separate first-order PBE0 runs in our DFT code.", "CCSD(T)": "On restricted Hartree–Fock orbitals with a frozen core, in def2-TZVPP, plus MP2's change on going to def2-QZVPP. It isn't extrapolated to a complete basis. Transition metals' outer s and p shells, and the d shells of Ga to Br and In to I, are correlated in these valence bases with no counterpoise correction, which overbinds their saddles and complexes (by up to 26 kJ/mol, or 39%, in a few tests in MP2).", "thermal_terms": "Ideal gases at 1 bar, of rigid rotors with unscaled harmonic vibrations, each in one conformer. The entropy of modes under about 100 cm⁻¹ is damped by Grimme's formula. All the methods share these terms.", "rates": "Transition-state theory from the free reactants over each saddle, with Eckart's tunnelling. That is in series with their meeting, as hard spheres 5 Å across, and with the products' parting, by detailed balance with such a meeting (or for a single product, with its falling apart at kT/h). They're forward rates, in the limit of high pressure, with any complex in a steady state. An error of 10 kJ/mol changes one eightfold at 300 °C. The shared entropies' error can be tenfold too, and isn't in the spread."}, "known_errors": ["Against measurements on small molecules, ωB97M-V missed three of our five marks. Its reaction enthalpies are off by 7 kJ/mol on average (8%) in 27 cases with no transition metal, which passed, and by 20 (24%) in 14 with one, which missed. Its 16 rates of abstraction are off threefold on average, which passed. Its 12 other rates are off twentyfold, and their changes between like cases by 106%, which missed. The worst are its only two of transition metals: Ti(NMe2)4 with NH3 is ten million times too slow, for no known reason, and Fe(CO)4 with H2, which changes spin, 20,000 times too fast. Its 20 activation energies are off by 7 kJ/mol (42%), which missed. In that order CCSD(T), which lacks that Ti case, is off by 6%, 16%, elevenfold, eightfold and 21%. Four more cases have no calculated rate. Nearly all the rates are of silanes and germanes, and none is of Mo, W, Ru, Rh or Ir, nor of an exchange between centres, a silylation, an addition to an oxo or a transfer of O.", "In 47 random cases with a rate, most of them small, a separate search from other random starts gave one over ten times higher in 1 (2%), by 300,000 times, and over ten times lower in 2.", "DFT refines only the potential's lowest saddle for a stage, unless that fails. "], "molecules": {"TaF5": {"spin": "singlet", "reacting_bonds": ["Ta–F 1.85 Å, order 1.07"], "charges_e": ["Ta +1.04"], "dipole_D": 0.01, "symmetry_number": 6}, "H": {"spin": "doublet", "dipole_D": 0.0, "symmetry_number": 1}, "TaF4": {"spin": "doublet", "charges_e": ["Ta +0.90"], "dipole_D": 0.01, "symmetry_number": 4}, "HF": {"spin": "singlet", "reacting_bonds": ["H–F 0.93 Å, order 0.97"], "dipole_D": 1.9, "symmetry_number": 1}}, "reaction_enthalpy_at_298_K_kJ_mol": {"ωB97M-V": 11.7, "PW6B95-D3(BJ)": 12.6, "PBE0-D3(BJ)": 13.7, "r²SCAN-D4": 30.0, "CCSD(T)": 14.3, "range": "18.3 kJ/mol, 111% of their mean size", "signs": "agree"}, "of_which_zero_point_kJ_mol": 16.6, "reaction_entropy_at_298_K_J_mol_K": 49.7, "ωB97M-V_reaction_free_energy_at_1_bar_kJ_mol": {"100 °C": -6.9, "200 °C": -11.8, "300 °C": -16.5, "400 °C": -21.0}, "paths": [{"whole_spin": "doublet", "tries": 264, "path": "The lowest found. A lower one may exist.", "stages": [{"saddle_between": "the reactants' complex and the products' complex, by descents in DFT", "imaginary_mode_cm-1": "818i", "enthalpy_over_the_free_reactants_at_298_K_kJ_mol": {"ωB97M-V": 71.2, "PW6B95-D3(BJ)": 65.3, "PBE0-D3(BJ)": 61.5, "r²SCAN-D4": 50.7, "CCSD(T)": 77.7, "range": "27.0 kJ/mol, 41% of their mean size", "signs": "agree"}, "of_which_zero_point_kJ_mol": 11.6, "entropy_at_298_K_J_mol_K": -89.2, "parting": ["Ta–F 2.11 Å, order 0.52"], "forming": ["H–F 1.27 Å, order 0.36"], "other_bonds_between_the_two": ["Ta–H 1.95 Å, order 0.53"], "charge_on_the_first_reactants_atoms_e": -0.09, "spin_on_them": 0.73, "structure_Å": "Ta 0.00 0.00 0.00; F 1.75 0.59 -0.24; F -1.02 1.15 -1.03; F 0.36 -1.48 -1.08; F 0.00 0.71 1.73; F -1.88 -0.85 0.43; H -0.90 -1.42 1.00"}], "lowest_complexes_found": [{"what": "the reactants' complex", "enthalpy_over_the_free_reactants_at_298_K_kJ_mol": {"ωB97M-V": 0.8, "PW6B95-D3(BJ)": 0.2, "PBE0-D3(BJ)": 0.2, "r²SCAN-D4": 0.3, "range": "0.6 kJ/mol, of values near zero", "signs": "too near zero to tell"}, "entropy_at_298_K_J_mol_K": -44.8, "parting": ["Ta–F 1.85 Å, order 1.07"], "forming": ["H–F 3.46 Å, order 0.00"], "charge_on_the_first_reactants_atoms_e": -0.01, "spin_on_them": 0.01}]}], "rates": {"°C": [100, 200, 300, 400], "log10_rate_constant_cm3_per_molecule_and_s": {"ωB97M-V": [-20.9, -18.7, -17.2, -16.2], "PW6B95-D3(BJ)": [-20.0, -18.0, -16.7, -15.7], "PBE0-D3(BJ)": [-19.5, -17.6, -16.3, -15.4], "r²SCAN-D4": [-18.0, -16.4, -15.3, -14.6], "CCSD(T)": [-21.8, -19.4, -17.8, -16.7], "range": [3.8, 3.0, 2.5, 2.1]}, "ωB97M-V_log10_chance_per_collision": [-12.2, -10.1, -8.7, -7.7], "ωB97M-V_limited_at_300_°C_by": "a saddle", "ωB97M-V_tunnelling_factor_at_the_highest_saddle": [1.6, 1.3, 1.2, 1.1]}, "doubts": ["An open 5d shell has strong spin–orbit coupling, which is left out, and can move these energies by tens of kJ/mol."], "run_times": ["search over shapes, conformers and spins, with the learned potential OrbMol-v2, 3 runs (2 to 6 atoms): 12 to 23 s each on 4 vCPUs (AMD EPYC).", "ωB97X-D3(BJ) relaxations and vibrations, and single points in four functionals, in PySCF (6 atoms): 149 s on 8 vCPUs (AMD EPYC).", "ωB97X-D3(BJ) relaxations and vibrations, and single points in four functionals, in PySCF, 2 runs (1 to 2 atoms): 3 to 10 s each on 4 vCPUs (AMD EPYC).", "ωB97X-D3(BJ) relaxations and vibrations, and single points in four functionals, in PySCF (5 atoms): 234 s on 16 vCPUs (AMD EPYC).", "search for a reaction's path, with the learned potential OrbMol-v2, 2 runs (7 atoms): 128 to 285 s each on 16 vCPUs (AMD EPYC).", "ωB97X-D3(BJ) saddle search and vibrations, and single points in four functionals, in PySCF (7 atoms): 1,458 s on 8 vCPUs (Intel Xeon).", "ωB97X-D3(BJ) relaxation of a complex, its vibrations, and single points in four functionals, in PySCF (7 atoms): 570 s on 8 vCPUs (Intel Xeon).", "CCSD(T) in a triple-zeta basis, and MP2 in that and a quadruple-zeta one, in PySCF (7 atoms): 2,065 s on 16 vCPUs (AMD EPYC).", "CCSD(T) in a triple-zeta basis, and MP2 in that and a quadruple-zeta one, in PySCF, 2 runs (5 to 6 atoms): 641 to 1,656 s each on 8 vCPUs (AMD EPYC).", "CCSD(T) in a triple-zeta basis, and MP2 in that and a quadruple-zeta one, in PySCF, 2 runs (1 to 2 atoms): 2 to 4 s each on 4 vCPUs (AMD EPYC)."]}